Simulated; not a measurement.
{"series": "The cleavage of diamond-cubic Si, with P on Si sites, 1 in 4 cells", "what_changes": "the plane", "about": "These values are gathered from the members' own records, and the series may have further members that aren't given here. A pair of members is compared in the methods that have both. The methods disagree on it if two put it in opposite orders, each by more than any stated margin, and it's otherwise too close to tell if one is within that margin. Signs are counted likewise. A percentage is null where the mean size is within the margin. Agreement between methods doesn't show that they're right.", "quantities": [{"quantity": "the change in the relaxed work of separation, in eV for each guest", "methods_and_checks": ["The work of separation is the energy to part the crystal at a cut, per unit area, and so is the sum of the two new faces' energies. The rigid one moves the two sides apart with no atom relaxed, and the traction is its slope with the opening. The relaxed work's change for each guest is the guest's energy on the new face less that in the crystal, which is the segregation energy in Rice and Wang's theory of embrittlement. A negative one weakens the crystal. The number of guests is fixed, as in a fast fracture, and every cell is neutral. r²SCAN relaxed a member in VASP 6.6.1 (a patched build), and any other functional is a single point on its structures, strained to its own lattice but for HSE06 and r²SCAN+rVV10. Values of this sort haven't been checked against measurements."], "members": [{"member": "(1 1 1)", "note": "The clean slab's relaxation reaches its held middle, whose bonds changed by up to 4.2% and whose forces reach 0.6 eV/Å. So a thicker slab may give a lower work. "}, {"member": "(1 0 0)", "note": "From either of two starts, a single point for PBEsol's value kept under half the moments of the state that it repeats, so it may be another magnetic state's.", "r2SCAN": -1.46, "PBEsol": -1.01, "r2SCAN+rVV10": -1.41, "HSE06": -1.52}]}, {"quantity": "the change in the peak of the rigid traction, in per cent", "methods_and_checks": ["The work of separation is the energy to part the crystal at a cut, per unit area, and so is the sum of the two new faces' energies. The rigid one moves the two sides apart with no atom relaxed, and the traction is its slope with the opening. The relaxed work's change for each guest is the guest's energy on the new face less that in the crystal, which is the segregation energy in Rice and Wang's theory of embrittlement. A negative one weakens the crystal. The number of guests is fixed, as in a fast fracture, and every cell is neutral. r²SCAN relaxed a member in VASP 6.6.1 (a patched build), and any other functional is a single point on its structures, strained to its own lattice but for HSE06 and r²SCAN+rVV10. Values of this sort haven't been checked against measurements."], "members": [{"member": "(1 1 1)", "note": "The clean slab's relaxation reaches its held middle, whose bonds changed by up to 4.2% and whose forces reach 0.6 eV/Å. So a thicker slab may give a lower work. ", "r2SCAN": -13.0, "PBEsol": -10.6, "r2SCAN+rVV10": -12.3}, {"member": "(1 0 0)", "note": "From either of two starts, a single point for PBEsol's value kept under half the moments of the state that it repeats, so it may be another magnetic state's.", "r2SCAN": -5.4, "PBEsol": -2.4, "r2SCAN+rVV10": -5.0}], "agreement": {"margin": 1.0, "all methods": {"on_each_member's_sign": {"agree": 2, "disagree": 0}, "on_each_pair's_order": {"agree": 1, "disagree": 0}}, "PBEsol against r2SCAN": {"on_each_member's_sign": {"agree": 2, "disagree": 0}, "on_each_pair's_order": {"agree": 1, "disagree": 0}, "mean_difference": 2.7, "mean_absolute_difference_as_percent_of_the_mean_size": 29.3, "mean_absolute_difference_in_changes_between_members_as_percent_of_their_mean_size": 7.9}, "r2SCAN+rVV10 against r2SCAN": {"on_each_member's_sign": {"agree": 2, "disagree": 0}, "on_each_pair's_order": {"agree": 1, "disagree": 0}, "mean_difference": 0.55, "mean_absolute_difference_as_percent_of_the_mean_size": 6.0, "mean_absolute_difference_in_changes_between_members_as_percent_of_their_mean_size": 3.9}}}]}